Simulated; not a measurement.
{"material": "I4mm BaSrTi₂O₆(100) [perovskite (110)] on F-43m TiCoSb(110)", "family": "junctions of semiconductors and insulators", "design": {"substrate": "TiCoSb", "film": "BaSrTi2O6", "fit": 1}, "method": "One abrupt interface between two stoichiometric slabs in vacuum, at 0 K, with the film strained to the substrate. Indices are on the axes of each space group's standard setting. Each crystal was relaxed beforehand in r²SCAN+rVV10 in VASP. The learned potential PET-MAD ranked its faces and endings, and with D3 chose the arrangement, and but for magnetic metals and some other magnets set the film's thinning and inner displacements and each slab's far face, which DFT holds as they are. r²SCAN+rVV10 in our DFT code (PAW, 480 eV, dipole correction) relaxed up to 6 Å on each side of the interface, and the same atoms of each slab alone, for up to three pairs of endings. The values are those of the pair with the highest work of separation less the cost of its two cuts, which is the potential's less what the bare slabs gain in DFT. Band edges are those of the unstrained bulk crystals in HSE06, plus any spin–orbit shift from r²SCAN in VASP, lined up by the atoms' potentials in each slab's middle, and followed to the interface along any field there.", "check_against_measurements": {"summary": "The valence offsets were compared with published measurements on 103 pairs, whatever face was measured, and the conduction offsets on 40, many of them derived from measured gaps. They were 0.91 and 0.93 eV off (root mean square). Half of the valence offsets were within 0.38 eV, but 19 missed by over 1 eV, and the worst by 3.9 eV. Sorted afterwards, those with a face that is said to be made neutral by a partly filled plane, or with a warning of a field, did no better than predicting no change, and those with a gap of over 6 eV were about 1.2 eV off. The work and the dipole are unchecked. About a fifth of the library was added after this comparison: most of its magnets, ordered alloys and semimetals, every crystal of over 24 atoms, and those with Pr, Nd or a noble gas.", "properties": {"valence offset": {"bar": "missed, with a mean error in a change of 0.92 eV, against a bar of 0.35 and 1.76 for predicting no change", "least_change_taken_as_resolved": "0.95 eV"}, "conduction offset": {"bar": "missed, with a mean error in a change of 0.70 eV, against a bar of 0.35 and 1.42 for predicting no change", "least_change_taken_as_resolved": "0.95 eV"}}}, "known_limit": "Our DFT code often warns that a k-mesh, which is shifted off Γ, lacks the crystal's symmetry. For 107 bulk crystals with that warning, the HSE06 gaps were within 0.1 eV of VASP's. Its effect on the slabs is untested.", "warnings": ["BaSrTi₂O₆ is a small ordered cell, which stands for a crystal whose mixed atoms are usually disordered. Its gap and band edges may differ from a random one's by a few tenths of an eV.", "Nothing tests how far the two crystals would react in time, or whether this interface could be grown. Other faces, endings or oxygen contents can give very different values."], "caution": "Some of these results are doubtful; see the notes after them.", "substrate": {"formula": "TiCoSb", "space_group": "F-43m", "lattice_lengths_A": [5.84, 5.84, 5.84], "face": "(110)", "cells_in_the_ending": 1, "outer_planes_before_relaxing": "TiCoSb, TiCoSb at 2.1 Å", "on_the_relaxed_bare_face": "each element's outermost atom lies at a depth of 0.0 Å for Sb, 0.4 Å for Ti and 0.4 Å for Co", "hse06_gap_eV": 1.4, "r2scan_rvv10_gap_without_spin_orbit_coupling_eV": 1.21, "spin_orbit_coupling_included": true, "bare_ionisation_energy_eV": 4.84, "bare_electron_affinity_eV": 3.44}, "film": {"formula": "BaSrTi2O6", "space_group": "I4mm", "lattice_lengths_A": [5.577, 5.577, 7.928], "face": "(100)", "cells_in_the_ending": 1, "outer_planes_before_relaxing": "O₂, BaSrTi₂O₂ at 1.4 Å, O₄ at 2.8 Å (the cut goes through a plane of O₄, and leaves it partly filled, with O₂)", "on_the_relaxed_bare_face": "each element's outermost atom lies at a depth of 0.0 Å for O, 1.0 Å for Ba, 1.2 Å for Sr and 1.2 Å for Ti", "note": "The lattice lengths are the unstrained crystal's, and the bare levels the strained film's.", "hse06_gap_eV": 3.31, "r2scan_rvv10_gap_without_spin_orbit_coupling_eV": 2.23, "spin_orbit_coupling_included": true, "bare_ionisation_energy_eV": 7.06, "bare_electron_affinity_eV": 3.75}, "fit": "1 cell of BaSrTi₂O₆(100) on 2 of TiCoSb(110), with [010] along [001], in 48.2 Å² and 136 atoms; the film is strained by +4.7% and +4.2% in the plane and −1.4% along its normal", "values": {"valence_offset_eV": -3.09, "conduction_offset_eV": -1.18, "work_of_separation_J_per_m2": 2.12, "shortest_distance_across_A": 1.85, "interface_dipole_eV": -0.87, "alignment": "staggered (type II), with the lower conduction edge in BaSrTi₂O₆ and the higher valence edge in TiCoSb"}, "standard_errors": {"valence_offset_eV": 0.2, "conduction_offset_eV": 0.2, "interface_dipole_eV": 0.2}, "definitions": {"valence_offset_eV": "The film's valence edge less the substrate's.", "conduction_offset_eV": "The film's conduction edge less the substrate's.", "work_of_separation_J_per_m2": "The energy to part the interface into two relaxed slabs, with the film still strained.", "shortest_distance_across_A": "The shortest distance between an atom of the substrate and one of the film.", "interface_dipole_eV": "How far joining raises the film's levels against the substrate's, from where a common vacuum level puts them.", "standard_errors": "Rough allowances for tied endings, a field in a slab, charge in r²SCAN's bands or a semimetal's gap on the k-mesh. They aren't statistical, and leave out the method's own error."}, "search": ["the learned potential PET-MAD, with D3's dispersion, relaxed 32 placings, and has a work of separation of 2.19 J/m² for this one", "TiCoSb ends, before relaxing and in one cell of its face, in TiCoSb, TiCoSb at 2.1 Å", "BaSrTi₂O₆ ends, before relaxing and in one cell of its face, in O₂, BaSrTi₂O₂ at 1.4 Å, O₄ at 2.8 Å (the cut goes through a plane of O₄, and leaves it partly filled, with O₂)", "BaSrTi₂O₆'s indices are on its ordered cell's axes, and its (100) is the (110) face of its parent perovskite"], "other_endings": [], "bonding": "shortest distance across 1.85 Å (O–Ti, the film's atom first); contacts within 1.17 times their covalent radii and 0.7 Å of both atoms' shortest: O–Ti 4.1 per nm² at 1.85–1.86 Å, Ba–Co 2.1 per nm² at 3.03 Å, Ti–Sb 4.1 per nm² at 3.13–3.16 Å, Sr–Co 2.1 per nm² at 3.16 Å, Ba–Sb 2.1 per nm² at 3.65 Å, Sr–Sb 4.1 per nm² at 3.70–3.81 Å", "structure": {"cell_A": [[0.0, 5.84, 0.0], [-8.258, 0.0, 0.0], [0.0, 0.0, 56.0]], "symbols": "Ti Co Sb Ti Co Sb Ti Co Sb Ti Co Sb Ti Co Sb Ti Co Sb Ti Co Sb Ti Co Sb Ti Co Sb Ti Co Sb Ti Co Sb Ti Co Sb Ti Co Sb Ti Co Sb Ti Co Sb Ti Co Sb Ti Co Sb Ti Co Sb Ti Co Sb Ti Co Sb Ti Co Sb Ti Co Sb O O Ba Sr Ti Ti O O O O O O Ba Sr Ti Ti O O O O O O Ba Sr Ti Ti O O O O O O Ba Sr Ti Ti O O O O O O Ba Sr Ti Ti O O O O O O Ba Sr Ti Ti O O O O O O Ba Sr Ti Ti O O O O", "substrate_atoms": 66, "positions_from_the_learned_potential_A": [[-4.13, 5.75, 7.67], [-2.07, 4.3, 7.7], [-4.13, 2.81, 7.35], [-2.06, 2.92, 9.51], [-4.13, 1.41, 9.58], [-2.07, 5.84, 9.63], [-4.13, 5.83, 11.66], [-2.07, 4.37, 11.67], [-4.13, 2.91, 11.62], [-2.06, 2.92, 13.69], [-4.13, 1.46, 13.69], [-2.06, 0.0, 13.69], [-4.13, 0.0, 15.76], [-2.06, 4.38, 15.76], [-4.13, 2.92, 15.76], [-2.06, 2.92, 17.82], [-4.13, 1.46, 17.82], [-2.06, 0.0, 17.82], [-4.13, 0.0, 19.89], [-2.06, 4.38, 19.89], [-4.13, 2.92, 19.89], [-2.06, 2.92, 21.95], [-4.13, 1.46, 21.95], [-2.06, 0.0, 21.95], [-4.12, 5.82, 24.0], [-2.07, 4.37, 23.97], [-4.13, 2.9, 24.02], [-2.06, 2.89, 26.1], [-4.13, 1.41, 26.06], [-2.07, 0.0, 26.03], [-4.16, 5.59, 28.07], [-2.06, 4.2, 27.86], [-4.13, 2.74, 28.25], [-0.0, 5.75, 7.67], [-6.2, 4.3, 7.7], [-0.0, 2.81, 7.35], [-6.19, 2.92, 9.51], [-0.0, 1.41, 9.58], [-6.2, 5.84, 9.63], [-8.26, 5.83, 11.66], [-6.2, 4.37, 11.67], [-0.0, 2.91, 11.62], [-6.19, 2.92, 13.69], [0.0, 1.46, 13.69], [-6.19, 0.0, 13.69], [0.0, 0.0, 15.76], [-6.19, 4.38, 15.76], [0.0, 2.92, 15.76], [-6.19, 2.92, 17.82], [0.0, 1.46, 17.82], [-6.19, 0.0, 17.82], [0.0, 0.0, 19.89], [-6.19, 4.38, 19.89], [0.0, 2.92, 19.89], [-6.19, 2.92, 21.95], [0.0, 1.46, 21.95], [-6.19, 0.0, 21.95], [-0.0, 5.82, 24.0], [-6.19, 4.36, 23.96], [-0.0, 2.9, 24.02], [-6.19, 2.88, 26.09], [-8.26, 1.4, 26.05], [-6.19, 5.84, 26.0], [-8.23, 5.58, 28.06], [-6.19, 4.21, 27.84], [-8.25, 2.73, 28.25], [-8.1, 5.27, 48.54], [-4.16, 2.57, 48.65], [-2.05, 4.12, 47.66], [-6.1, 3.94, 47.55], [-3.87, 1.41, 47.38], [-8.17, 0.83, 47.49], [-1.99, 1.22, 47.47], [-6.45, 1.44, 47.46], [-4.01, 2.6, 45.98], [-4.24, 5.46, 46.55], [-0.02, 5.78, 45.92], [-0.09, 2.99, 46.18], [-6.13, 1.23, 44.78], [-1.83, 1.3, 44.72], [-8.08, 4.13, 44.8], [-4.0, 4.14, 44.75], [-6.21, 4.21, 44.79], [-2.21, 4.33, 44.78], [-0.03, 5.79, 43.38], [-0.01, 2.86, 43.4], [-4.16, 2.87, 43.39], [-4.14, 5.77, 43.37], [-1.98, 4.2, 42.01], [-6.06, 4.15, 42.01], [-3.98, 1.2, 42.01], [-8.11, 1.21, 42.01], [-2.14, 1.37, 42.01], [-6.28, 1.38, 42.01], [-4.16, 2.87, 40.63], [-4.14, 5.78, 40.65], [-0.03, 5.79, 40.64], [-0.01, 2.85, 40.61], [-6.11, 1.28, 39.26], [-1.93, 1.23, 39.26], [-8.11, 4.12, 39.26], [-3.98, 4.13, 39.26], [-6.27, 4.29, 39.26], [-2.15, 4.3, 39.26], [-0.03, 5.79, 37.88], [-0.01, 2.86, 37.9], [-4.16, 2.87, 37.88], [-4.14, 5.77, 37.86], [-1.98, 4.2, 36.51], [-6.06, 4.15, 36.51], [-3.98, 1.2, 36.51], [-8.11, 1.21, 36.51], [-2.14, 1.37, 36.51], [-6.28, 1.38, 36.51], [-4.14, 2.86, 35.05], [-4.13, 5.74, 35.16], [-0.04, 5.76, 35.15], [-0.03, 2.84, 35.01], [-6.11, 1.34, 33.81], [-1.93, 1.26, 33.8], [-8.1, 4.2, 33.73], [-3.98, 4.2, 33.73], [-6.28, 4.31, 33.76], [-2.15, 4.3, 33.7], [-0.03, 0.08, 32.49], [-8.23, 3.02, 32.21], [-4.22, 3.02, 32.22], [-4.13, 0.04, 32.49], [-2.01, 4.31, 30.91], [-6.13, 4.29, 30.98], [-3.97, 1.3, 31.16], [-8.04, 1.31, 31.12], [-2.18, 1.44, 31.16], [-6.26, 1.48, 31.09], [-4.23, 5.71, 29.89], [-8.15, 5.68, 29.88]], "relaxed_positions_A": [[-4.13, 5.75, 7.67], [-2.07, 4.3, 7.7], [-4.13, 2.81, 7.35], [-2.06, 2.92, 9.51], [-4.13, 1.41, 9.58], [-2.07, 5.84, 9.63], [-4.13, 5.83, 11.66], [-2.07, 4.37, 11.67], [-4.13, 2.91, 11.62], [-2.06, 2.92, 13.69], [-4.13, 1.46, 13.69], [-2.06, 0.0, 13.69], [-4.13, 0.0, 15.76], [-2.06, 4.38, 15.76], [-4.13, 2.92, 15.76], [-2.06, 2.92, 17.82], [-4.13, 1.46, 17.82], [-2.06, 0.0, 17.82], [-4.13, 0.0, 19.89], [-2.06, 4.38, 19.89], [-4.13, 2.92, 19.89], [-2.06, 2.92, 21.95], [-4.13, 1.46, 21.95], [-2.06, 0.0, 21.95], [-4.13, 5.83, 24.01], [-2.07, 4.38, 24.0], [-4.13, 2.91, 24.03], [-2.07, 2.93, 26.12], [-4.13, 1.43, 26.09], [-2.07, 0.03, 26.04], [-4.15, 5.57, 28.06], [-2.07, 4.22, 27.9], [-4.14, 2.72, 28.31], [-0.0, 5.75, 7.67], [-6.2, 4.3, 7.7], [-0.0, 2.81, 7.35], [-6.19, 2.92, 9.51], [-0.0, 1.41, 9.58], [-6.2, 5.84, 9.63], [-8.26, 5.83, 11.66], [-6.2, 4.37, 11.67], [-0.0, 2.91, 11.62], [-6.19, 2.92, 13.69], [0.0, 1.46, 13.69], [-6.19, 0.0, 13.69], [0.0, 0.0, 15.76], [-6.19, 4.38, 15.76], [0.0, 2.92, 15.76], [-6.19, 2.92, 17.82], [0.0, 1.46, 17.82], [-6.19, 0.0, 17.82], [0.0, 0.0, 19.89], [-6.19, 4.38, 19.89], [0.0, 2.92, 19.89], [-6.19, 2.92, 21.95], [0.0, 1.46, 21.95], [-6.19, 0.0, 21.95], [-0.0, 5.83, 24.01], [-6.19, 4.38, 23.99], [-0.0, 2.91, 24.03], [-6.19, 2.93, 26.11], [-8.26, 1.42, 26.09], [-6.19, 5.87, 26.02], [-8.24, 5.56, 28.04], [-6.2, 4.22, 27.88], [-8.26, 2.71, 28.31], [-8.1, 5.29, 48.52], [-4.16, 2.59, 48.62], [-2.05, 4.14, 47.64], [-6.1, 3.96, 47.53], [-3.87, 1.43, 47.36], [-8.17, 0.86, 47.47], [-1.99, 1.24, 47.44], [-6.45, 1.46, 47.44], [-4.01, 2.62, 45.96], [-4.24, 5.48, 46.52], [-0.02, 5.8, 45.9], [-0.09, 3.01, 46.16], [-6.13, 1.25, 44.75], [-1.83, 1.32, 44.7], [-8.08, 4.15, 44.77], [-4.0, 4.16, 44.73], [-6.21, 4.23, 44.76], [-2.21, 4.35, 44.76], [-0.03, 5.81, 43.36], [-0.01, 2.88, 43.38], [-4.16, 2.89, 43.36], [-4.14, 5.79, 43.34], [-1.98, 4.22, 41.99], [-6.06, 4.17, 41.99], [-3.98, 1.23, 41.99], [-8.11, 1.23, 41.99], [-2.14, 1.39, 41.99], [-6.27, 1.4, 41.99], [-4.16, 2.89, 40.61], [-4.14, 5.8, 40.63], [-0.03, 5.81, 40.61], [-0.01, 2.87, 40.59], [-6.11, 1.3, 39.24], [-1.93, 1.25, 39.24], [-8.1, 4.14, 39.24], [-3.98, 4.15, 39.24], [-6.27, 4.31, 39.23], [-2.15, 4.32, 39.24], [-0.03, 5.81, 37.86], [-0.01, 2.88, 37.88], [-4.16, 2.89, 37.86], [-4.14, 5.79, 37.84], [-1.98, 4.22, 36.49], [-6.06, 4.17, 36.49], [-3.98, 1.23, 36.49], [-8.11, 1.23, 36.49], [-2.14, 1.39, 36.48], [-6.27, 1.4, 36.48], [-4.15, 2.87, 35.06], [-4.13, 5.76, 35.16], [-0.03, 5.78, 35.15], [-0.03, 2.84, 35.03], [-6.11, 1.34, 33.79], [-1.93, 1.27, 33.78], [-8.1, 4.2, 33.72], [-3.97, 4.2, 33.72], [-6.27, 4.31, 33.76], [-2.14, 4.3, 33.7], [-0.03, 0.06, 32.5], [-8.22, 3.02, 32.22], [-4.19, 3.01, 32.22], [-4.14, 0.03, 32.51], [-1.99, 4.3, 30.93], [-6.11, 4.28, 31.03], [-3.96, 1.28, 31.12], [-8.03, 1.28, 31.08], [-2.17, 1.42, 31.16], [-6.25, 1.46, 31.1], [-4.21, 5.66, 29.91], [-8.11, 5.63, 29.89]], "largest_force_eV_per_A": 0.021}, "notes_on_the_results": {"warnings": ["Alone, the slab of TiCoSb has states deep in its gap, as a face that isn't fully reconstructed does. Its bare levels, the dipole and the work may therefore be far from a real surface's, and so may the line-up where the crystals hardly bond.", "In the slab of BaSrTi₂O₆, the elements' potentials have shifted from the bulk's by amounts that differ by 0.63 eV, and their mean places its edges.", "BaSrTi₂O₆'s bare levels, and so the dipole, are those of its partly filled plane, and may be far from a real surface's. So may the line-up, where the crystals hardly bond.", "In r²SCAN's narrower gaps the two crystals' bands overlap, so charge that passes between them may make the offsets too small.", "The joined cell has rearranged, moving an atom of O in BaSrTi₂O₆ by 3.1 Å, and another search could end elsewhere."]}, "run_times": ["structure search with the learned potential PET-MAD and D3 (136 atoms): 334 s on 16 vCPUs (AMD EPYC).", "r²SCAN+rVV10 potentials and edges of a bulk crystal in our DFT code, 2 runs (3 to 10 atoms): 10 s each on 16 vCPUs (AMD EPYC, Intel Xeon).", "HSE06 band edges of a bulk crystal in our DFT code, 2 runs (3 to 10 atoms): 9 to 11 s each on 16 vCPUs (AMD EPYC).", "r²SCAN+rVV10 relaxation of a slab in our DFT code, 3 runs (66 to 136 atoms): 90 to 587 s each on 16 vCPUs (AMD EPYC, Intel Xeon).", "r²SCAN+rVV10 single point of a slab in our DFT code, 3 runs (66 to 136 atoms): 160 to 427 s each on 16 vCPUs (Intel Xeon)."]}